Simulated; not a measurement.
{"property": "ideal tensile strength", "host": "W5Si3", "host_structure": "W5Si3-type", "load": "tension along [1 1 0]", "series": ["Ideal strengths of W5Si3-type W5Si3", "The ideal strength of W5Si3-type crystals in tension along [1 1 0]"], "definition": "The crystal is stretched along [1 1 0], which is z, with its atoms and the other five stresses relaxed. The x axis is along [0 0 1]. The ideal strength is the first peak of the true stress against the engineering strain, along a path that keeps the cell's periodicity and the symmetry that the load leaves. It is an upper bound for a crystal with no defects, and real ones usually fail far below it.", "method": "r²SCAN, PBEsol and RPBE each relaxed the crystal and followed its own path, in VASP 6.6.1 (a patched build), in a cell of 16 atoms with 375 k-points and Methfessel–Paxton smearing of 0.2 eV. All values are from plane waves to 600 eV and the PAW datasets W_sv_GW and Si. Stresses were corrected for the basis's Pulay stress. An optimiser of ours relaxed whatever the load's symmetry leaves free, until what was left should change the stress by about 1% or 0.02 GPa, though a point, even the peak, can be some 6% high where the crystal is about to give way. The highest point was then nudged, within that symmetry, and relaxed again more tightly. A fall of under 2% or 0.12 GPa isn't counted as a peak. The peak is the highest calculated point, so its strain can be off by half a step, and its stress can be about 2% low. The runs had no spin, and at the highest stress a start from parallel moments found no lower state. r²SCAN's path was tested near its highest stress, and further back if it was unstable there. The test took the phonons by finite displacements (Phonopy), at Γ alone, and long waves in every direction from the elastic constants under that stress. It misses instabilities at other wavevectors, and any that has healed by that strain. Wavevectors are in the conventional cell's reciprocal vectors. A long wave's stiffness isn't given where a phonon at Γ is imaginary. There is no spin–orbit coupling, zero-point motion or temperature.", "known_errors": "On the cases calculated so far, the main method missed its check against published measurements, most of them taken from abstracts or at second hand: the limit in tension should be at least the strength of the best whiskers, nanowires and sheets, and was 2.4 times that at the median of 31 axes. But it was over 10% below in 5, mostly fcc metals along [1 1 0], whose measurements are themselves doubtful. Over all, the order was right in 84% of the pairs whose measurements differ by over 30%. In a sample of cases, a finer k-mesh with less smearing moved most peaks by under 1%, but several metals' by up to 7%. Where a curve pauses, the mesh can also decide whether that pause counts as the first peak, and so change the value severalfold. Single points in a second code, our DFT code, on the same structures gave most peak stresses within 2%, and all over 1 GPa within 6%. A metal's first slope is less certain than its peak. ", "peak_stress_GPa": {"r2SCAN": 28.3, "PBEsol": 27.7, "RPBE": 24.7}, "agreement": "The methods span 3.6 GPa, or 13% of their mean size.", "strain_at_the_peak_percent": {"r2SCAN": 15.0, "PBEsol": 15.0, "RPBE": 15.0}, "how_the_path_ends": {"r2SCAN, PBEsol and RPBE": "The stress passes through a smooth peak."}, "earlier_instability": "In r²SCAN the path becomes unstable at very roughly 10.0% strain and 25.8 GPa, which is 91% of its highest stress, by a long elastic wave that runs along about (1, 0, 0) in x, y and z and moves the atoms along (0, 0, 1), or else by a phonon at Γ, which is imaginary in the same test. The tests place it only between 25.8 and 27.8 GPa. Beyond that the crystal would leave this path. It may fail there, or turn into a less symmetric form that carries more, which wasn't followed.", "peak_stress_over_modulus_under_this_load_r2SCAN": 0.067, "unstrained_crystal": {"space_group": "I4/mcm (140)", "conventional_cell_to_which_the_indices_refer": {"r2SCAN": {"a_ang": 9.614, "c_ang": 4.937}, "PBEsol": {"a_ang": 9.599, "c_ang": 4.927}, "RPBE": {"a_ang": 9.704, "c_ang": 4.996}}, "modulus_under_this_load_from_the_elastic_constants_r2SCAN_GPa": 422, "the_same_from_a_parabola_through_the_path's_first_three_points_r2SCAN_GPa": 425, "structure_r2SCAN": {"cell_ang": [[2.469, -6.798, 0.0], [2.469, 6.798, 0.0], [-2.469, 0.0, 6.798]], "atoms_ang": ["W 1.234 -3.399 3.399", "W 1.234 3.399 3.399", "W 0.000 -1.007 2.034", "W 2.469 1.007 4.764", "W 0.000 4.764 5.791", "W 2.469 -4.764 1.007", "W 2.469 -2.034 1.007", "W 0.000 2.034 5.791", "W 2.469 1.007 2.034", "W 0.000 -1.007 4.764", "Si 1.234 0.000 0.000", "Si 3.703 0.000 0.000", "Si 0.000 -3.399 5.681", "Si 2.469 3.399 1.117", "Si 0.000 1.117 3.399", "Si 2.469 -1.117 3.399"]}}, "path_r2SCAN": {"columns": ["strain_percent", "stress_GPa", "energy_meV_per_atom", "volume_change_percent", "strain_along_x_percent", "strain_along_y_percent", "the_W–Si_bond_that_stretches_most_ang"], "rows": ["0.0 | 0.0 | 0.0 | 0.0 | 0.0 | 0.0 | 2.525", "1.0 | 4.08 | 1.8 | 0.5 | -0.3 | -0.3 | 2.543", "2.5 | 9.55 | 10.9 | 1.1 | -0.6 | -0.7 | 2.57", "5.0 | 17.0 | 40.2 | 2.3 | -1.2 | -1.4 | 2.616", "7.5 | 22.3 | 82.6 | 3.4 | -1.8 | -2.0 | 2.664", "10.0 | 25.8 | 133.9 | 4.5 | -2.4 | -2.7 | 2.713", "12.5 | 27.8 | 190.3 | 5.5 | -2.9 | -3.4 | 2.769", "15.0 | 28.3 | 248.5 | 6.6 | -3.4 | -4.0 | 2.843", "17.5 | 28.1 | 306.3 | 7.7 | -3.9 | -4.6 | 2.919", "20.0 | 26.1 | 361.0 | 9.0 | -4.1 | -5.3 | 3.093"]}, "tests_of_stability_r2SCAN": {"columns": ["strain_percent", "lowest_phonon", "stiffness_of_the_softest_long_wave_GPa"], "rows": ["7.5 | 2.32 THz at Γ | 51.0", "10.0 | 1.66 THz at Γ | 9.8", "12.5 | 0.29i THz at Γ | –"]}, "path_PBEsol_strain_percent_and_stress_GPa": "0.0 0.01; 1.0 3.92; 2.5 9.2; 5.0 16.3; 7.5 21.6; 10.0 25.1; 12.5 27.0; 15.0 27.7; 17.5 27.6; 20.0 26.8", "path_RPBE_strain_percent_and_stress_GPa": "0.0 0.0; 1.0 3.57; 2.5 8.39; 5.0 14.9; 7.5 19.5; 10.0 22.6; 12.5 24.2; 15.0 24.7; 17.5 24.7; 20.0 23.8", "at_the_highest_stress_r2SCAN": {"space_group": "Fmmm (69)", "stresses_xx_yy_zz_yz_xz_xy_GPa_tension_positive": [0.02, -0.02, 28.3, 0.0, 0.0, 0.0], "bonds_in_the_cell_with_their_lengths_unstrained_and_here_ang": ["4 W–Si: 2.53 to 2.84", "4 W–Si: 2.59 to 2.88", "2 W–W: 2.73 to 3.02", "4 W–Si: 2.56 to 2.83", "8 W–Si: 2.58 to 2.85", "8 W–W: 3.02 to 3.21", "8 W–Si: 2.58 to 2.60", "8 more sets", "1 W–W: 2.47 to 2.38", "2 Si–Si: 2.47 to 2.38", "2 W–W: 2.73 to 2.63"], "structure": {"cell_ang": [[2.384, -6.525, 0.0], [2.384, 6.525, 0.0], [-2.384, 0.0, 7.818]], "atoms_ang": ["W 1.194 -3.262 3.909", "W 1.190 3.262 3.909", "W 0.000 -0.972 2.398", "W 2.384 0.972 5.420", "W 0.000 4.578 6.581", "W 2.384 -4.578 1.237", "W 2.384 -1.947 1.237", "W 0.000 1.947 6.581", "W 2.384 0.972 2.398", "W 0.000 -0.972 5.420", "Si 1.192 0.000 0.000", "Si 3.576 0.000 0.000", "Si 0.000 -3.262 6.534", "Si 2.384 3.262 1.284", "Si 0.000 1.011 3.909", "Si 2.384 -1.011 3.909"]}}, "run_times": ["r²SCAN relaxation of the crystal, in VASP (16 atoms): 1,247 s on 32 vCPUs (AMD EPYC).", "r²SCAN relaxations along the path, in VASP, 4 runs (16 atoms): 763 to 1,429 s each on 32 vCPUs (AMD EPYC, Intel Xeon).", "r²SCAN single point at the peak, and a trial of moments, in VASP (16 atoms): 737 s on 32 vCPUs (AMD EPYC).", "r²SCAN phonons and stiffness of the unstrained crystal, in VASP (32 atoms): 10,341 s on 32 vCPUs (AMD EPYC).", "r²SCAN phonons and stiffness of the strained crystal, in VASP, 3 runs (16 atoms): 8,902 to 10,297 s each on 32 vCPUs (AMD EPYC).", "PBEsol relaxation of the crystal, in VASP (16 atoms): 381 s on 32 vCPUs (AMD EPYC).", "PBEsol relaxations along the path, in VASP, 2 runs (16 atoms): 1,286 to 1,731 s each on 32 vCPUs (AMD EPYC, Intel Xeon).", "RPBE relaxation of the crystal, in VASP (16 atoms): 352 s on 32 vCPUs (AMD EPYC).", "RPBE relaxations along the path, in VASP, 3 runs (16 atoms): 508 to 1,489 s each on 32 vCPUs (AMD EPYC)."]}